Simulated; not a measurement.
{"formula": "SrAsF5", "space_group": "Pbcm", "property": "infrared spectrum", "method": {"name": "r²SCAN, from the harmonic vibrations at Γ and the Born charges", "program": "dft", "known_error": "In our tests of r²SCAN on 200 measured infrared and Raman lines of 41 crystals, half of the frequencies were within 1.6% and nine in ten within 7%, soft ones worst, but no intensity was compared with a measurement."}, "notes": ["By symmetry, the optical modes are 11Ag + 12B1g + 10B2g + 9B3g, seen in Raman spectra alone; 9B1u + 11B2u + 10B3u, seen in infrared spectra alone; and 9Au, seen in neither.", "Only a few kinds of bond are examined in naming a mode's motion, so it may also stretch others.", "The lines are at their harmonic, transverse frequencies. Stability away from Γ wasn't calculated. Intensities are areas, averaged over directions and for a mole of the formula as it's written. A relative one has the largest as 100, and is null where symmetry forbids the line. Brackets give the direction of the field that is absorbed. Only the main shares of the kinetic energy are given.", "The remaining notes are on the crystal's structure and ground state.", "The gap of a halide in r²SCAN is typically 25 to 35% too narrow, by our tests."], "values": {"infrared_active_lines": 30, "strongest_line_cm-1": 295, "its_intensity_km_per_mol": 481, "total_intensity_km_per_mol": 2200, "highest_polar_longitudinal_frequency_cm-1": 614, "lines": [{"frequency_cm-1": 43, "symmetry": "Ag", "relative_intensity": null, "raman_active": true, "kinetic_energy": "F 43%, Sr 33%, As 24%", "motion": "shifts AsF₅ groups"}, {"frequency_cm-1": 47, "symmetry": "B1g", "relative_intensity": null, "raman_active": true, "kinetic_energy": "F 64%, As 34%"}, {"frequency_cm-1": 63, "symmetry": "B2g", "relative_intensity": null, "raman_active": true, "kinetic_energy": "Sr 39%, As 31%, F 30%"}, {"frequency_cm-1": 68, "symmetry": "Ag", "relative_intensity": null, "raman_active": true, "kinetic_energy": "F 56%, As 41%", "motion": "shifts AsF₅ groups"}, {"frequency_cm-1": 69, "symmetry": "B1u (∥ c)", "relative_intensity": 2, "raman_active": false, "kinetic_energy": "F 60%, Sr 39%", "motion": "turns AsF₅ groups"}, {"frequency_cm-1": 71, "symmetry": "B2u (∥ b)", "relative_intensity": 9, "raman_active": false, "kinetic_energy": "F 96%", "motion": "bends AsF₅ groups"}, {"frequency_cm-1": 74, "symmetry": "B1g", "relative_intensity": null, "raman_active": true, "kinetic_energy": "As 36%, F 33%, Sr 32%"}, {"frequency_cm-1": 75, "symmetry": "B3u (∥ a)", "relative_intensity": 0, "raman_active": false, "kinetic_energy": "F 71%, As 28%"}, {"frequency_cm-1": 83, "symmetry": "B3g", "relative_intensity": null, "raman_active": true, "kinetic_energy": "Sr 57%, F 43%"}, {"frequency_cm-1": 87, "symmetry": "Au", "relative_intensity": null, "raman_active": false, "kinetic_energy": "Sr 67%, F 31%"}, {"frequency_cm-1": 90, "symmetry": "B2u (∥ b)", "relative_intensity": 2, "raman_active": false, "kinetic_energy": "F 50%, As 47%", "motion": "shifts AsF₅ groups"}, {"frequency_cm-1": 95, "symmetry": "B2g", "relative_intensity": null, "raman_active": true, "kinetic_energy": "F 73%, Sr 26%", "motion": "turns AsF₅ groups"}, {"frequency_cm-1": 95, "symmetry": "B1g", "relative_intensity": null, "raman_active": true, "kinetic_energy": "F 61%, Sr 20%, As 19%"}, {"frequency_cm-1": 107, "symmetry": "Au", "relative_intensity": null, "raman_active": false, "kinetic_energy": "F 100%", "motion": "turns AsF₅ groups"}, {"frequency_cm-1": 110, "symmetry": "B3g", "relative_intensity": null, "raman_active": true, "kinetic_energy": "F 94%", "motion": "turns AsF₅ groups"}, {"frequency_cm-1": 111, "symmetry": "B1u (∥ c)", "relative_intensity": 30, "raman_active": false, "kinetic_energy": "F 84%", "motion": "turns AsF₅ groups"}, {"frequency_cm-1": 112, "symmetry": "Ag", "relative_intensity": null, "raman_active": true, "kinetic_energy": "F 67%, As 21%"}, {"frequency_cm-1": 113, "symmetry": "B2u (∥ b)", "relative_intensity": 3, "raman_active": false, "kinetic_energy": "F 73%, Sr 16%", "motion": "turns AsF₅ groups"}, {"frequency_cm-1": 123, "symmetry": "Au", "relative_intensity": null, "raman_active": false, "kinetic_energy": "F 65%, As 32%", "motion": "shifts AsF₅ groups"}, {"frequency_cm-1": 124, "symmetry": "B3u (∥ a)", "relative_intensity": 8, "raman_active": false, "kinetic_energy": "F 49%, As 28%, Sr 23%"}, {"frequency_cm-1": 125, "symmetry": "B1u (∥ c)", "relative_intensity": 28, "raman_active": false, "kinetic_energy": "Sr 51%, F 49%"}, {"frequency_cm-1": 130, "symmetry": "B2g", "relative_intensity": null, "raman_active": true, "kinetic_energy": "Sr 67%, F 26%"}, {"frequency_cm-1": 132, "symmetry": "B1g", "relative_intensity": null, "raman_active": true, "kinetic_energy": "F 61%, Sr 36%"}, {"frequency_cm-1": 133, "symmetry": "B2g", "relative_intensity": null, "raman_active": true, "kinetic_energy": "F 82%, Sr 18%", "motion": "turns AsF₅ groups"}, {"frequency_cm-1": 134, "symmetry": "B3g", "relative_intensity": null, "raman_active": true, "kinetic_energy": "F 63%, Sr 32%"}, {"frequency_cm-1": 138, "symmetry": "Ag", "relative_intensity": null, "raman_active": true, "kinetic_energy": "Sr 48%, F 38%"}, {"frequency_cm-1": 143, "symmetry": "B2u (∥ b)", "relative_intensity": 0, "raman_active": false, "kinetic_energy": "Sr 71%, F 26%"}, {"frequency_cm-1": 145, "symmetry": "B3u (∥ a)", "relative_intensity": 8, "raman_active": false, "kinetic_energy": "F 62%, Sr 21%, As 17%", "motion": "bends AsF₅ groups"}, {"frequency_cm-1": 149, "symmetry": "B1u (∥ c)", "relative_intensity": 37, "raman_active": false, "kinetic_energy": "F 52%, Sr 48%"}, {"frequency_cm-1": 152, "symmetry": "B3g", "relative_intensity": null, "raman_active": true, "kinetic_energy": "As 56%, F 42%", "motion": "shifts AsF₅ groups"}, {"frequency_cm-1": 155, "symmetry": "Au", "relative_intensity": null, "raman_active": false, "kinetic_energy": "F 57%, Sr 28%, As 16%"}, {"frequency_cm-1": 156, "symmetry": "B2u (∥ b)", "relative_intensity": 13, "raman_active": false, "kinetic_energy": "Sr 53%, F 38%"}, {"frequency_cm-1": 159, "symmetry": "B1g", "relative_intensity": null, "raman_active": true, "kinetic_energy": "F 46%, Sr 43%"}, {"frequency_cm-1": 164, "symmetry": "B3u (∥ a)", "relative_intensity": 2, "raman_active": false, "kinetic_energy": "F 78%, Sr 20%"}, {"frequency_cm-1": 166, "symmetry": "B2g", "relative_intensity": null, "raman_active": true, "kinetic_energy": "F 60%, Sr 35%"}, {"frequency_cm-1": 188, "symmetry": "B1g", "relative_intensity": null, "raman_active": true, "kinetic_energy": "Sr 55%, F 38%"}, {"frequency_cm-1": 198, "symmetry": "Ag", "relative_intensity": null, "raman_active": true, "kinetic_energy": "F 85%", "motion": "bends AsF₅ groups"}, {"frequency_cm-1": 224, "symmetry": "B2g", "relative_intensity": null, "raman_active": true, "kinetic_energy": "F 95%", "motion": "bends AsF₅ groups"}, {"frequency_cm-1": 227, "symmetry": "Au", "relative_intensity": null, "raman_active": false, "kinetic_energy": "F 98%", "motion": "bends AsF₅ groups"}, {"frequency_cm-1": 241, "symmetry": "B1u (∥ c)", "relative_intensity": 5, "raman_active": false, "kinetic_energy": "F 83%", "motion": "bends AsF₅ groups"}, {"frequency_cm-1": 241, "symmetry": "B1g", "relative_intensity": null, "raman_active": true, "kinetic_energy": "F 88%", "motion": "bends AsF₅ groups"}, {"frequency_cm-1": 242, "symmetry": "B3u (∥ a)", "relative_intensity": 0, "raman_active": false, "kinetic_energy": "F 91%", "motion": "bends AsF₅ groups"}, {"frequency_cm-1": 247, "symmetry": "B2g", "relative_intensity": null, "raman_active": true, "kinetic_energy": "F 86%", "motion": "bends AsF₅ groups"}, {"frequency_cm-1": 248, "symmetry": "B3g", "relative_intensity": null, "raman_active": true, "kinetic_energy": "F 96%", "motion": "bends AsF₅ groups"}, {"frequency_cm-1": 251, "symmetry": "Ag", "relative_intensity": null, "raman_active": true, "kinetic_energy": "F 92%", "motion": "bends AsF₅ groups"}, {"frequency_cm-1": 252, "symmetry": "B1u (∥ c)", "relative_intensity": 0, "raman_active": false, "kinetic_energy": "F 98%", "motion": "bends AsF₅ groups"}, {"frequency_cm-1": 257, "symmetry": "B3g", "relative_intensity": null, "raman_active": true, "kinetic_energy": "F 99%", "motion": "bends AsF₅ groups"}, {"frequency_cm-1": 261, "symmetry": "Au", "relative_intensity": null, "raman_active": false, "kinetic_energy": "F 98%", "motion": "bends AsF₅ groups"}, {"frequency_cm-1": 263, "symmetry": "B2u (∥ b)", "relative_intensity": 0, "raman_active": false, "kinetic_energy": "F 82%", "motion": "bends AsF₅ groups"}, {"frequency_cm-1": 267, "symmetry": "B2u (∥ b)", "relative_intensity": 63, "raman_active": false, "kinetic_energy": "F 53%, As 47%", "motion": "stretches As–F antisymmetrically"}, {"frequency_cm-1": 288, "symmetry": "Au", "relative_intensity": null, "raman_active": false, "kinetic_energy": "F 58%, As 42%", "motion": "stretches As–F antisymmetrically"}, {"frequency_cm-1": 295, "symmetry": "B1u (∥ c)", "relative_intensity": 100, "raman_active": false, "kinetic_energy": "As 50%, F 42%", "motion": "stretches As–F antisymmetrically"}, {"frequency_cm-1": 298, "symmetry": "B3u (∥ a)", "relative_intensity": 67, "raman_active": false, "kinetic_energy": "F 59%, As 41%", "motion": "bends AsF₅ groups"}, {"frequency_cm-1": 310, "symmetry": "Ag", "relative_intensity": null, "raman_active": true, "kinetic_energy": "F 64%, As 36%", "motion": "stretches As–F antisymmetrically"}, {"frequency_cm-1": 310, "symmetry": "B1g", "relative_intensity": null, "raman_active": true, "kinetic_energy": "F 65%, As 30%", "motion": "bends AsF₅ groups"}, {"frequency_cm-1": 319, "symmetry": "B2g", "relative_intensity": null, "raman_active": true, "kinetic_energy": "F 61%, As 31%", "motion": "stretches As–F antisymmetrically"}, {"frequency_cm-1": 321, "symmetry": "Ag", "relative_intensity": null, "raman_active": true, "kinetic_energy": "F 73%, As 26%", "motion": "bends AsF₅ groups"}, {"frequency_cm-1": 321, "symmetry": "B2u (∥ b)", "relative_intensity": 17, "raman_active": false, "kinetic_energy": "F 70%, As 28%", "motion": "bends AsF₅ groups"}, {"frequency_cm-1": 345, "symmetry": "B1u (∥ c)", "relative_intensity": 0, "raman_active": false, "kinetic_energy": "F 99%", "motion": "stretches As–F antisymmetrically"}, {"frequency_cm-1": 345, "symmetry": "B1g", "relative_intensity": null, "raman_active": true, "kinetic_energy": "F 67%, As 30%"}, {"frequency_cm-1": 360, "symmetry": "B3u (∥ a)", "relative_intensity": 0, "raman_active": false, "kinetic_energy": "F 82%, As 17%", "motion": "bends AsF₅ groups"}, {"frequency_cm-1": 375, "symmetry": "B2u (∥ b)", "relative_intensity": 4, "raman_active": false, "kinetic_energy": "F 99%", "motion": "bends AsF₅ groups"}, {"frequency_cm-1": 376, "symmetry": "B1g", "relative_intensity": null, "raman_active": true, "kinetic_energy": "F 99%", "motion": "bends AsF₅ groups"}, {"frequency_cm-1": 382, "symmetry": "Ag", "relative_intensity": null, "raman_active": true, "kinetic_energy": "F 100%", "motion": "bends AsF₅ groups"}, {"frequency_cm-1": 385, "symmetry": "B2g", "relative_intensity": null, "raman_active": true, "kinetic_energy": "F 87%", "motion": "stretches As–F antisymmetrically"}, {"frequency_cm-1": 393, "symmetry": "B3g", "relative_intensity": null, "raman_active": true, "kinetic_energy": "F 100%", "motion": "stretches As–F antisymmetrically"}, {"frequency_cm-1": 403, "symmetry": "B1u (∥ c)", "relative_intensity": 0, "raman_active": false, "kinetic_energy": "F 97%", "motion": "bends AsF₅ groups"}, {"frequency_cm-1": 404, "symmetry": "B3g", "relative_intensity": null, "raman_active": true, "kinetic_energy": "F 93%", "motion": "bends AsF₅ groups"}, {"frequency_cm-1": 406, "symmetry": "Au", "relative_intensity": null, "raman_active": false, "kinetic_energy": "F 99%", "motion": "bends AsF₅ groups"}, {"frequency_cm-1": 409, "symmetry": "B2g", "relative_intensity": null, "raman_active": true, "kinetic_energy": "F 100%", "motion": "bends AsF₅ groups"}, {"frequency_cm-1": 415, "symmetry": "B3u (∥ a)", "relative_intensity": 26, "raman_active": false, "kinetic_energy": "F 93%", "motion": "stretches As–F antisymmetrically"}, {"frequency_cm-1": 428, "symmetry": "B1g", "relative_intensity": null, "raman_active": true, "kinetic_energy": "F 99%", "motion": "stretches As–F"}, {"frequency_cm-1": 428, "symmetry": "Au", "relative_intensity": null, "raman_active": false, "kinetic_energy": "F 94%", "motion": "stretches As–F antisymmetrically"}, {"frequency_cm-1": 432, "symmetry": "B3u (∥ a)", "relative_intensity": 8, "raman_active": false, "kinetic_energy": "F 99%", "motion": "stretches As–F"}, {"frequency_cm-1": 435, "symmetry": "B2u (∥ b)", "relative_intensity": 1, "raman_active": false, "kinetic_energy": "F 95%", "motion": "stretches As–F"}, {"frequency_cm-1": 444, "symmetry": "Ag", "relative_intensity": null, "raman_active": true, "kinetic_energy": "F 100%", "motion": "stretches As–F"}, {"frequency_cm-1": 502, "symmetry": "B3g", "relative_intensity": null, "raman_active": true, "kinetic_energy": "F 71%, As 29%", "motion": "stretches As–F antisymmetrically"}, {"frequency_cm-1": 582, "symmetry": "B2u (∥ b)", "relative_intensity": 15, "raman_active": false, "kinetic_energy": "F 82%, As 18%", "motion": "stretches As–F"}, {"frequency_cm-1": 586, "symmetry": "Ag", "relative_intensity": null, "raman_active": true, "kinetic_energy": "F 83%, As 17%", "motion": "stretches As–F"}, {"frequency_cm-1": 600, "symmetry": "B1g", "relative_intensity": null, "raman_active": true, "kinetic_energy": "F 80%, As 20%", "motion": "stretches As–F"}, {"frequency_cm-1": 603, "symmetry": "B3u (∥ a)", "relative_intensity": 7, "raman_active": false, "kinetic_energy": "F 80%, As 20%", "motion": "stretches As–F"}]}, "structure": {"cell": {"a": 4.407, "b": 8.725, "c": 10.788}, "sites": [["Sr", "4c", -0.0096, 0.25, 0], ["As", "4d", 0.3697, 0.5653, 0.25], ["F", "4d", 0.089, 0.7144, 0.25], ["F", "8e", 0.0982, 0.0108, 0.6176], ["F", "8e", 0.5257, 0.6968, 0.1153]], "relaxed_in": "r²SCAN", "starting_structure": "a guess, made by putting other elements into another crystal's structure, and relaxing or resizing it with learned potentials"}, "ground_state": {"method": "r²SCAN", "program": "dft", "energy_above_hull_meV_per_atom": 28, "magnetic_order": "none"}, "notes_on_the_results": {"notes": ["The Born charges, as means over directions and each element's atoms, are 2.60 for Sr, 3.44 for As and −1.21 for F. A line's dipole needn't follow from the mean Born charges, since their principal values run from 2.40 to 4.16 for As and from −2.30 to −0.60 for F."]}, "run_times": {"this_property": ["r²SCAN DFPT Γ-point phonons, permittivity and Born charges with their ground state (28 atoms, 45 k-points, further k-points of its own for the field's response): 1.9 min on 16 vCPUs (Intel Xeon)."]}}